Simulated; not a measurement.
{"material": "I4mm BaSrTi₂O₆(110) [perovskite (100)] on Immm K₂PtS₂(011)", "family": "junctions of semiconductors and insulators", "design": {"substrate": "K2PtS2", "film": "BaSrTi2O6", "fit": 1}, "method": "One abrupt interface between two stoichiometric slabs in vacuum, at 0 K, with the film strained to the substrate. Indices are on the axes of each space group's standard setting. Each crystal was relaxed beforehand in r²SCAN+rVV10 in VASP. The learned potential PET-MAD ranked its faces and endings, and with D3 chose the arrangement, and but for magnetic metals and some other magnets set the film's thinning and inner displacements and each slab's far face, which DFT holds as they are. r²SCAN+rVV10 in our DFT code (PAW, 480 eV, dipole correction) relaxed up to 6 Å on each side of the interface, and the same atoms of each slab alone, for up to three pairs of endings. The values are those of the pair with the highest work of separation less the cost of its two cuts, which is the potential's less what the bare slabs gain in DFT. Band edges are those of the unstrained bulk crystals in HSE06, plus any spin–orbit shift from r²SCAN in VASP, lined up by the atoms' potentials in each slab's middle, and followed to the interface along any field there.", "check_against_measurements": {"summary": "The valence offsets were compared with published measurements on 103 pairs, whatever face was measured, and the conduction offsets on 40, many of them derived from measured gaps. They were 0.91 and 0.93 eV off (root mean square). Half of the valence offsets were within 0.38 eV, but 19 missed by over 1 eV, and the worst by 3.9 eV. Sorted afterwards, those with a face that is said to be made neutral by a partly filled plane, or with a warning of a field, did no better than predicting no change, and those with a gap of over 6 eV were about 1.2 eV off. The work and the dipole are unchecked. About a fifth of the library was added after this comparison: most of its magnets, ordered alloys and semimetals, every crystal of over 24 atoms, and those with Pr, Nd or a noble gas.", "properties": {"valence offset": {"bar": "missed, with a mean error in a change of 0.92 eV, against a bar of 0.35 and 1.76 for predicting no change", "least_change_taken_as_resolved": "0.95 eV"}, "conduction offset": {"bar": "missed, with a mean error in a change of 0.70 eV, against a bar of 0.35 and 1.42 for predicting no change", "least_change_taken_as_resolved": "0.95 eV"}}}, "known_limit": "Our DFT code often warns that a k-mesh, which is shifted off Γ, lacks the crystal's symmetry. For 107 bulk crystals with that warning, the HSE06 gaps were within 0.1 eV of VASP's. Its effect on the slabs is untested.", "warnings": ["BaSrTi₂O₆ is a small ordered cell, which stands for a crystal whose mixed atoms are usually disordered. Its gap and band edges may differ from a random one's by a few tenths of an eV.", "Nothing tests how far the two crystals would react in time, or whether this interface could be grown. Other faces, endings or oxygen contents can give very different values."], "substrate": {"formula": "K2PtS2", "space_group": "Immm", "lattice_lengths_A": [3.61, 7.057, 9.307], "face": "(011)", "cells_in_the_ending": 1, "outer_planes_before_relaxing": "K, S at 0.5 Å, Pt at 1.7 Å, S at 3.0 Å", "on_the_relaxed_bare_face": "each element's outermost atom lies at a depth of 0.0 Å for K, 0.3 Å for S and 1.6 Å for Pt", "hse06_gap_eV": 2.4, "r2scan_rvv10_gap_without_spin_orbit_coupling_eV": 1.49, "spin_orbit_coupling_included": true, "bare_ionisation_energy_eV": 3.67, "bare_electron_affinity_eV": 1.27}, "film": {"formula": "BaSrTi2O6", "space_group": "I4mm", "lattice_lengths_A": [5.577, 5.577, 7.928], "face": "(110)", "cells_in_the_ending": 1, "outer_planes_before_relaxing": "Ti₂O₄, BaSrO₂ at 2.0 Å", "on_the_relaxed_bare_face": "each element's outermost atom lies at a depth of 0.0 Å for O, 0.1 Å for Ti, 1.8 Å for Sr and 1.9 Å for Ba", "note": "The lattice lengths are the unstrained crystal's, and the bare levels the strained film's.", "hse06_gap_eV": 3.31, "r2scan_rvv10_gap_without_spin_orbit_coupling_eV": 2.23, "spin_orbit_coupling_included": true, "bare_ionisation_energy_eV": 7.27, "bare_electron_affinity_eV": 3.96}, "fit": "2 cells of BaSrTi₂O₆(110) on 3 of K₂PtS₂(011), with [001] along [31-1], in 63.3 Å² and 160 atoms; the film is strained by +4.5% and −3.2% in the plane and +0.0% along its normal", "values": {"valence_offset_eV": -2.43, "conduction_offset_eV": -1.53, "work_of_separation_J_per_m2": 0.6, "shortest_distance_across_A": 2.72, "interface_dipole_eV": 1.16, "alignment": "staggered (type II), with the lower conduction edge in BaSrTi₂O₆ and the higher valence edge in K₂PtS₂"}, "standard_errors": {}, "definitions": {"valence_offset_eV": "The film's valence edge less the substrate's.", "conduction_offset_eV": "The film's conduction edge less the substrate's.", "work_of_separation_J_per_m2": "The energy to part the interface into two relaxed slabs, with the film still strained.", "shortest_distance_across_A": "The shortest distance between an atom of the substrate and one of the film.", "interface_dipole_eV": "How far joining raises the film's levels against the substrate's, from where a common vacuum level puts them."}, "search": ["the learned potential PET-MAD, with D3's dispersion, relaxed 32 placings of 2 pairs of endings, and has a work of separation of 0.71 J/m² for this one", "K₂PtS₂ ends, before relaxing and in one cell of its face, in K, S at 0.5 Å, Pt at 1.7 Å, S at 3.0 Å", "BaSrTi₂O₆ ends, before relaxing and in one cell of its face, in Ti₂O₄, BaSrO₂ at 2.0 Å", "BaSrTi₂O₆'s indices are on its ordered cell's axes, and its (110) is the (100) face of its parent perovskite"], "other_endings": ["in the same DFT with BaSrTi₂O₆ ending in BaSrO₂, Ti₂O₄ at 2.0 Å, which ranks 0.15 J/m² behind: valence offset −0.65 eV, conduction offset +0.25 eV, dipole −0.10 eV and work of separation 0.45 J/m², with a bare ionisation energy of 4.23 eV for BaSrTi₂O₆ and O–K nearest across (its joined cell's furthest atom, of Sr, moved 0.36 Å; less sure, for a field in a slab)"], "bonding": "shortest distance across 2.72 Å (O–K, the film's atom first); contacts within 1.17 times their covalent radii and 0.7 Å of both atoms' shortest: O–K 6.3 per nm² at 2.72–2.75 Å, Ti–S 3.2 per nm² at 2.76–2.78 Å, Ti–K 4.7 per nm² at 2.97–3.22 Å", "structure": {"cell_A": [[-5.415, -5.84, 0.0], [5.415, -5.84, 0.0], [0.0, 0.0, 53.76]], "symbols": "K S Pt S K K S Pt S K K S Pt S K K S Pt S K K S Pt S K K S Pt S K K S Pt S K K S Pt S K K S Pt S K K S Pt S K K S Pt S K K S Pt S K Ba Sr O O O Ti Ti O O O Ba Sr O O O Ti Ti O O O Ba Sr O O O Ti Ti O O O Ba Sr O O O Ti Ti O O O Ba Sr O O O Ti Ti O O O Ba Sr O O O Ti Ti O O O Ba Sr O O O Ti Ti O O O Ba Sr O O O Ti Ti O O O Ba Sr O O O Ti Ti O O O Ba Sr O O O Ti Ti O O O", "substrate_atoms": 60, "positions_from_the_learned_potential_A": [[-1.81, -4.55, 6.8], [-0.0, -1.98, 7.16], [3.6, -6.94, 8.41], [-0.0, -0.17, 9.63], [-0.0, -3.36, 10.17], [3.61, -6.25, 12.29], [-1.81, -3.62, 12.79], [-0.0, -2.69, 14.02], [3.61, -7.6, 15.24], [-1.81, -4.97, 15.75], [-0.0, -1.98, 17.91], [0.0, -5.19, 18.42], [-1.81, -4.26, 19.64], [-0.0, -3.34, 20.86], [3.61, -6.54, 21.37], [-1.8, -3.53, 23.53], [-0.07, -0.95, 24.05], [-0.03, -5.87, 25.15], [-1.81, -4.92, 26.32], [0.35, -2.27, 27.11], [1.8, -4.55, 6.8], [-1.81, -7.82, 7.16], [-3.62, -6.94, 8.41], [-1.81, -6.01, 9.63], [-1.81, -9.2, 10.17], [-3.61, -6.25, 12.29], [1.81, -3.62, 12.79], [-1.81, -8.53, 14.02], [-3.61, -7.6, 15.24], [1.81, -4.97, 15.75], [-1.81, -7.82, 17.91], [3.61, -5.19, 18.42], [1.81, -4.26, 19.64], [-1.81, -9.18, 20.86], [-3.61, -6.54, 21.37], [1.77, -3.62, 23.5], [-1.82, -6.79, 23.89], [3.6, -5.93, 25.4], [1.66, -5.02, 26.52], [-1.81, -8.37, 26.55], [-0.0, -10.39, 6.8], [1.8, -7.82, 7.16], [-0.01, -6.94, 8.41], [1.8, -6.01, 9.63], [1.8, -9.2, 10.17], [-0.0, -6.25, 12.29], [-0.0, -9.46, 12.79], [1.81, -8.53, 14.02], [0.0, -7.6, 15.24], [0.0, -10.81, 15.75], [1.81, -7.82, 17.91], [-3.61, -5.19, 18.42], [0.0, -10.1, 19.64], [1.81, -9.18, 20.86], [0.0, -6.54, 21.37], [0.03, -9.45, 23.49], [1.86, -6.79, 24.05], [-3.6, -5.87, 25.16], [0.12, -10.86, 26.53], [1.48, -8.12, 27.06], [3.58, -5.1, 46.96], [0.87, -7.97, 46.68], [-4.54, -5.32, 46.94], [-1.84, -8.11, 46.94], [2.24, -6.67, 45.0], [0.87, -5.08, 45.05], [-1.84, -2.15, 45.05], [2.22, -3.76, 45.05], [-0.5, -0.83, 45.0], [-0.48, -9.59, 45.05], [0.87, -8.04, 43.0], [3.58, -5.05, 43.02], [-1.83, -8.19, 43.03], [-4.55, -5.22, 43.04], [-0.48, -9.62, 41.09], [-1.84, -2.13, 41.07], [0.87, -5.05, 41.08], [-0.48, -0.88, 41.05], [2.23, -3.8, 41.11], [2.23, -6.7, 41.07], [3.58, -5.13, 39.11], [0.87, -7.99, 39.11], [-4.54, -5.23, 39.11], [-1.85, -8.15, 39.11], [2.23, -6.7, 37.15], [0.87, -5.05, 37.13], [-1.84, -2.13, 37.14], [2.23, -3.8, 37.11], [-0.48, -0.88, 37.16], [-0.48, -9.62, 37.12], [0.87, -8.05, 35.16], [3.58, -5.07, 35.16], [-1.83, -8.15, 35.17], [-4.56, -5.23, 35.17], [-0.48, -9.63, 33.21], [-1.84, -2.14, 33.26], [0.87, -5.06, 33.21], [-0.49, -0.88, 33.17], [2.22, -3.8, 33.22], [2.23, -6.72, 33.18], [3.58, -5.14, 31.19], [0.87, -7.97, 31.16], [-4.54, -5.24, 31.19], [-1.84, -8.12, 31.29], [2.23, -6.82, 29.31], [0.91, -5.02, 29.26], [-1.84, -2.18, 29.48], [2.23, -3.75, 29.28], [-0.49, -0.97, 29.32], [-0.48, -9.6, 29.28], [-1.84, -5.1, 46.96], [0.87, -2.12, 46.68], [0.87, -5.32, 46.94], [-1.84, -2.27, 46.94], [-3.18, -6.67, 45.0], [-4.55, -5.08, 45.05], [-1.84, -7.99, 45.05], [-3.2, -3.76, 45.05], [-0.5, -6.67, 45.0], [-0.48, -3.75, 45.05], [0.87, -2.2, 43.0], [-1.84, -5.05, 43.02], [-1.83, -2.35, 43.03], [0.86, -5.22, 43.04], [-0.48, -3.78, 41.09], [-1.84, -7.97, 41.07], [-4.54, -5.05, 41.08], [-0.48, -6.72, 41.05], [-3.18, -3.8, 41.11], [-3.18, -6.7, 41.07], [-1.83, -5.13, 39.11], [0.87, -2.15, 39.11], [0.88, -5.23, 39.11], [-1.85, -2.31, 39.11], [-3.18, -6.7, 37.15], [-4.54, -5.05, 37.13], [-1.84, -7.97, 37.14], [-3.19, -3.8, 37.11], [-0.48, -6.72, 37.16], [-0.48, -3.78, 37.12], [0.87, -2.21, 35.16], [-1.83, -5.07, 35.16], [-1.83, -2.31, 35.17], [0.86, -5.23, 35.17], [-0.48, -3.8, 33.22], [-1.84, -7.96, 33.26], [-4.54, -5.06, 33.2], [-0.49, -6.7, 33.18], [-3.19, -3.81, 33.23], [-3.18, -6.7, 33.19], [-1.84, -5.14, 31.15], [0.87, -2.13, 31.17], [0.87, -5.24, 31.19], [-1.84, -2.37, 31.28], [-3.21, -6.81, 29.21], [-4.59, -5.01, 29.26], [-1.84, -7.97, 29.48], [-3.23, -3.8, 29.21], [-0.47, -6.81, 29.21], [-0.44, -3.8, 29.21]], "relaxed_positions_A": [[-1.81, -4.55, 6.8], [-0.0, -1.98, 7.16], [3.6, -6.94, 8.41], [-0.0, -0.17, 9.63], [-0.0, -3.36, 10.17], [3.61, -6.25, 12.29], [-1.81, -3.62, 12.79], [0.0, -2.69, 14.02], [3.61, -7.6, 15.24], [-1.81, -4.97, 15.75], [0.0, -1.98, 17.91], [0.0, -5.19, 18.42], [-1.81, -4.26, 19.64], [0.0, -3.34, 20.86], [3.61, -6.54, 21.37], [-1.81, -3.55, 23.54], [-0.08, -0.93, 24.08], [-0.02, -5.86, 25.18], [-1.81, -4.94, 26.38], [0.31, -2.26, 27.08], [1.8, -4.55, 6.8], [-1.81, -7.82, 7.16], [-3.62, -6.94, 8.41], [-1.81, -6.01, 9.63], [-1.81, -9.2, 10.17], [-3.61, -6.25, 12.29], [1.81, -3.62, 12.79], [-1.81, -8.53, 14.02], [-3.61, -7.6, 15.24], [1.81, -4.97, 15.75], [-1.81, -7.82, 17.91], [3.61, -5.19, 18.42], [1.81, -4.26, 19.64], [-1.81, -9.18, 20.86], [-3.61, -6.54, 21.37], [1.76, -3.61, 23.51], [-1.81, -6.76, 23.9], [3.6, -5.9, 25.43], [1.66, -5.0, 26.57], [-1.81, -8.34, 26.54], [-0.0, -10.39, 6.8], [1.8, -7.82, 7.16], [-0.01, -6.94, 8.41], [1.8, -6.01, 9.63], [1.8, -9.2, 10.17], [0.0, -6.25, 12.29], [0.0, -9.46, 12.79], [1.81, -8.53, 14.02], [0.0, -7.6, 15.24], [0.0, -10.81, 15.75], [1.81, -7.82, 17.91], [-3.61, -5.19, 18.42], [0.0, -10.1, 19.64], [1.81, -9.18, 20.86], [0.0, -6.54, 21.37], [0.04, -9.45, 23.5], [1.88, -6.77, 24.07], [-3.6, -5.86, 25.19], [0.12, -10.85, 26.58], [1.5, -8.11, 27.04], [3.58, -5.1, 46.97], [0.88, -7.97, 46.69], [-4.54, -5.33, 46.95], [-1.84, -8.12, 46.96], [2.24, -6.67, 45.01], [0.87, -5.09, 45.06], [-1.83, -2.16, 45.06], [2.22, -3.76, 45.06], [-0.49, -0.83, 45.01], [-0.47, -9.6, 45.06], [0.88, -8.05, 43.02], [3.58, -5.06, 43.03], [-1.83, -8.19, 43.04], [-4.55, -5.22, 43.05], [-0.47, -9.63, 41.1], [-1.83, -2.14, 41.08], [0.87, -5.06, 41.09], [-0.47, -0.88, 41.06], [2.23, -3.8, 41.12], [2.24, -6.71, 41.08], [3.58, -5.14, 39.12], [0.88, -8.0, 39.12], [-4.54, -5.23, 39.12], [-1.85, -8.16, 39.12], [2.24, -6.71, 37.16], [0.87, -5.06, 37.14], [-1.83, -2.14, 37.15], [2.23, -3.8, 37.12], [-0.47, -0.88, 37.17], [-0.47, -9.63, 37.13], [0.88, -8.06, 35.17], [3.59, -5.08, 35.17], [-1.83, -8.15, 35.18], [-4.56, -5.24, 35.18], [-0.47, -9.63, 33.22], [-1.83, -2.14, 33.26], [0.87, -5.06, 33.19], [-0.49, -0.88, 33.18], [2.22, -3.79, 33.23], [2.24, -6.72, 33.19], [3.58, -5.15, 31.2], [0.87, -7.98, 31.17], [-4.54, -5.25, 31.2], [-1.84, -8.12, 31.3], [2.24, -6.81, 29.33], [0.92, -5.01, 29.25], [-1.83, -2.18, 29.48], [2.23, -3.75, 29.31], [-0.49, -0.97, 29.34], [-0.49, -9.59, 29.31], [-1.83, -5.1, 46.97], [0.88, -2.13, 46.69], [0.87, -5.33, 46.95], [-1.84, -2.28, 46.96], [-3.17, -6.67, 45.01], [-4.54, -5.09, 45.06], [-1.83, -8.0, 45.06], [-3.19, -3.76, 45.06], [-0.49, -6.67, 45.01], [-0.47, -3.76, 45.06], [0.88, -2.21, 43.02], [-1.83, -5.06, 43.03], [-1.83, -2.35, 43.04], [0.87, -5.22, 43.05], [-0.47, -3.79, 41.1], [-1.83, -7.98, 41.08], [-4.54, -5.06, 41.09], [-0.47, -6.72, 41.06], [-3.18, -3.8, 41.12], [-3.18, -6.71, 41.08], [-1.83, -5.14, 39.12], [0.88, -2.16, 39.12], [0.88, -5.23, 39.12], [-1.85, -2.32, 39.12], [-3.18, -6.71, 37.16], [-4.54, -5.06, 37.14], [-1.83, -7.98, 37.15], [-3.18, -3.8, 37.12], [-0.47, -6.72, 37.17], [-0.47, -3.79, 37.13], [0.88, -2.22, 35.17], [-1.83, -5.08, 35.17], [-1.83, -2.31, 35.18], [0.86, -5.24, 35.18], [-0.48, -3.8, 33.23], [-1.83, -7.96, 33.26], [-4.54, -5.06, 33.19], [-0.49, -6.7, 33.2], [-3.19, -3.8, 33.24], [-3.18, -6.7, 33.21], [-1.83, -5.15, 31.14], [0.88, -2.14, 31.17], [0.88, -5.25, 31.2], [-1.84, -2.38, 31.29], [-3.21, -6.81, 29.24], [-4.59, -5.01, 29.24], [-1.83, -7.98, 29.49], [-3.23, -3.79, 29.23], [-0.46, -6.81, 29.25], [-0.43, -3.79, 29.23]], "largest_force_eV_per_A": 0.066}, "notes_on_the_results": {"warnings": ["In the slab of BaSrTi₂O₆, the elements' potentials have shifted from the bulk's by amounts that differ by 0.31 eV, and their mean places its edges."]}, "run_times": ["structure search with the learned potential PET-MAD and D3 (160 atoms): 358 s on 16 vCPUs (Intel Xeon).", "r²SCAN+rVV10 potentials and edges of a bulk crystal in our DFT code, 2 runs (5 to 10 atoms): 10 s each on 16 vCPUs (AMD EPYC, Intel Xeon).", "HSE06 band edges of a bulk crystal in our DFT code, 2 runs (5 to 10 atoms): 11 to 16 s each on 16 vCPUs (AMD EPYC, Intel Xeon).", "r²SCAN+rVV10 relaxation of a slab in our DFT code, 5 runs (60 to 160 atoms): 31 to 630 s each on 16 vCPUs (AMD EPYC, Intel Xeon).", "r²SCAN+rVV10 single point of a slab in our DFT code, 5 runs (60 to 160 atoms): 32 to 679 s each on 16 vCPUs (AMD EPYC, Intel Xeon)."]}